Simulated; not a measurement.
{"material": "Cmcm ZrSi₂(001) on P6₃/mmc CuScO₂(10-10)", "family": "metals on semiconductors and insulators", "design": {"substrate": "CuScO2", "film": "ZrSi2", "fit": 1}, "method": "One abrupt interface between two stoichiometric slabs in vacuum, at 0 K, with the film strained to the substrate. Indices are on the axes of each space group's standard setting. Each crystal was relaxed beforehand in r²SCAN+rVV10 in VASP. The learned potential PET-MAD ranked its faces and endings, and with D3 chose the arrangement, and but for magnetic metals and some other magnets set the film's thinning and inner displacements and each slab's far face, which DFT holds as they are. r²SCAN+rVV10 in our DFT code (PAW, 480 eV, dipole correction) relaxed up to 6 Å on each side of the interface, and the same atoms of each slab alone, for up to three pairs of endings. The values are those of the pair with the highest work of separation less the cost of its two cuts, which is the potential's less what the bare slabs gain in DFT. Band edges are those of the unstrained bulk crystals in HSE06, plus any spin–orbit shift from r²SCAN in VASP, lined up by the atoms' potentials in each slab's middle, and followed to the interface along any field there.", "check_against_measurements": {"summary": "The barriers were compared with published measurements on 249 pairs, whatever face was measured and with a pair's two barriers related by its measured gap, and were 0.45 eV off for electrons and 0.53 for holes (root mean square), with the largest misses on wide gaps. Their differences between two substrates under one metal beat predicting none, though for electrons only narrowly without the gaps of over 5 eV, but those between two metals on one substrate didn't: they were 0.44 eV off against 0.38, though 70% of those measured at 0.2 eV or more had the right sign. The works were compared with those of 62 pairs, mostly from liquid drops on ceramics or glass and then raised by 28% (the median by which the solid metals' calculated surface energies exceed their liquids' measured surface tensions), and were 0.76 J/m² too high on average, most of all on nitrides, SiC and diamond, and their differences were worse than predicting none (1.04 against 0.54 J/m²). The dipole is unchecked. Where two metals' barriers were calculated to differ by 0.65 eV or more, the measured difference was typically a third of that, so a ranking of metals is the calculation's, and may not hold in real contacts. The 25 electron barriers that were calculated at 0.6 eV or less, with 1.5 eV or more for holes, were 0.5 eV too low on average. About a fifth of the library was added after this comparison: most of its magnets, ordered alloys and semimetals, every crystal of over 24 atoms, and those with Pr, Nd or a noble gas. Eleven electron barriers with those metals, seven of them Cr's, were then 0.77 eV off, or 0.43 without Cr on BN, which was 2.2 eV too low. Three more were stopped unfinished.", "properties": {"electron barrier": {"bar": "missed, with an error in a change of substrate of 0.63 eV, against a bar of 0.40 and 1.31 for predicting no change", "least_change_taken_as_resolved": "0.65 eV"}, "hole barrier": {"bar": "missed, with an error in a change of substrate of 0.80 eV, against a bar of 0.40 and 1.71 for predicting no change", "least_change_taken_as_resolved": "0.8 eV"}}, "failed": {"a barrier's change between two metals on one substrate": "an error of 0.44 eV, against a bar of 0.40 and 0.38 for predicting no change", "work of separation": "an error in a change of 1.04 J/m², against a bar of 0.45 and 0.54 for predicting no change"}}, "known_limit": "Against measurements of liquid metals on crystals with a gap, this method's works of separation did worse than predicting no change. They are those of ideal, clean faces, and can be many times the measured ones, above all on diamond, SiC and nitrides.", "warnings": ["Nothing tests how far the two crystals would react in time, or whether this interface could be grown. Other faces, endings or oxygen contents can give very different values."], "caution": "Some of these results are doubtful; see the notes after them.", "substrate": {"formula": "CuScO2", "space_group": "P6_3/mmc", "lattice_lengths_A": [3.212, 3.212, 11.378], "face": "(10-10)", "cells_in_the_ending": 1, "outer_planes_before_relaxing": "CuO₂, Sc₂ at 0.9 Å, CuO₂ at 1.9 Å, CuO₂ at 2.8 Å", "on_the_relaxed_bare_face": "each element's outermost atom lies at a depth of 0.0 Å for O, 0.1 Å for Cu and 0.9 Å for Sc", "hse06_gap_eV": 3.65, "r2scan_rvv10_gap_without_spin_orbit_coupling_eV": 2.55, "spin_orbit_coupling_included": true, "bare_ionisation_energy_eV": 5.73, "bare_electron_affinity_eV": 2.08}, "film": {"formula": "ZrSi2", "space_group": "Cmcm", "lattice_lengths_A": [3.682, 14.811, 3.664], "face": "(001)", "cells_in_the_ending": 1, "outer_planes_before_relaxing": "ZrSi₂, ZrSi₂ at 1.8 Å", "on_the_relaxed_bare_face": "each element's outermost atom lies at a depth of 0.0 Å for Si and 0.2 Å for Zr", "note": "The lattice lengths are the unstrained crystal's, and the bare levels the strained film's.", "bare_work_function_eV": 4.4}, "fit": "4 cells of ZrSi₂(001) on 3 of CuScO₂(10-10), with [310] along [1-210], in 109.6 Å² and 252 atoms; the film is strained by +4.8% and −4.0% in the plane and −0.3% along its normal", "values": {"electron_barrier_eV": 1.25, "hole_barrier_eV": 2.4, "work_of_separation_J_per_m2": 1.25, "shortest_distance_across_A": 1.74, "interface_dipole_eV": 1.07}, "standard_errors": {}, "definitions": {"electron_barrier_eV": "The substrate's conduction edge less the Fermi level.", "hole_barrier_eV": "The Fermi level less the substrate's valence edge.", "work_of_separation_J_per_m2": "The energy to part the interface into two relaxed slabs, with the film still strained.", "shortest_distance_across_A": "The shortest distance between an atom of the substrate and one of the film.", "interface_dipole_eV": "How far joining raises the film's levels against the substrate's, from where a common vacuum level puts them."}, "search": ["the learned potential PET-MAD, with D3's dispersion, relaxed 32 placings, and has a work of separation of 1.53 J/m² for this one", "CuScO₂ ends, before relaxing and in one cell of its face, in CuO₂, Sc₂ at 0.9 Å, CuO₂ at 1.9 Å, CuO₂ at 2.8 Å", "ZrSi₂ ends, before relaxing and in one cell of its face, in ZrSi₂, ZrSi₂ at 1.8 Å"], "other_endings": [], "bonding": "shortest distance across 1.74 Å (Si–O, the film's atom first); contacts within 1.17 times their covalent radii and 0.7 Å of both atoms' shortest: Si–O 3.6 per nm² at 1.74–1.82 Å, Zr–O 1.8 per nm² at 2.17–2.20 Å, Si–Cu 4.6 per nm² at 2.20–2.52 Å, Zr–Cu 2.7 per nm² at 2.73–2.89 Å, Si–Sc 3.6 per nm² at 2.94–3.02 Å, Zr–Sc 0.9 per nm² at 3.44 Å", "structure": {"cell_A": [[9.636, 0.0, 0.0], [0.0, 11.378, 0.0], [0.0, 0.0, 44.8]], "symbols": "Cu O O Sc Sc Cu O O Cu O O Sc Sc Cu O O Cu O O Sc Sc Cu O O Cu O O Sc Sc Cu O O Cu O O Sc Sc Cu O O Cu O O Sc Sc Cu O O Cu O O Sc Sc Cu O O Cu O O Sc Sc Cu O O Cu O O Sc Sc Cu O O Cu O O Sc Sc Cu O O Cu O O Sc Sc Cu O O Cu O O Sc Sc Cu O O Cu O O Sc Sc Cu O O Cu O O Sc Sc Cu O O Cu O O Sc Sc Cu O O Cu O O Sc Sc Cu O O Cu O O Sc Sc Cu O O Cu O O Sc Sc Cu O O Cu O O Sc Sc Cu O O Cu O O Sc Sc Cu O O Cu O O Sc Sc Cu O O Zr Si Si Zr Si Si Zr Si Si Zr Si Si Zr Si Si Zr Si Si Zr Si Si Zr Si Si Zr Si Si Zr Si Si Zr Si Si Zr Si Si Zr Si Si Zr Si Si Zr Si Si Zr Si Si Zr Si Si Zr Si Si Zr Si Si Zr Si Si Zr Si Si Zr Si Si Zr Si Si Zr Si Si Zr Si Si Zr Si Si Zr Si Si Zr Si Si", "substrate_atoms": 168, "positions_from_the_learned_potential_A": [[1.6, 2.84, 6.79], [1.61, 1.02, 6.75], [1.6, 4.66, 6.76], [9.64, 0.2, 7.62], [9.63, 5.48, 7.62], [1.61, 8.53, 8.62], [1.61, 10.36, 8.48], [1.61, 6.71, 8.48], [9.64, 2.84, 9.49], [0.0, 1.02, 9.48], [9.63, 4.67, 9.49], [1.61, 11.32, 10.36], [1.6, 5.74, 10.36], [0.0, 8.53, 11.26], [0.0, 10.35, 11.29], [9.64, 6.72, 11.29], [1.61, 2.84, 12.2], [1.61, 1.02, 12.2], [1.61, 4.67, 12.2], [0.0, 0.0, 13.12], [0.0, 5.69, 13.12], [1.61, 8.53, 14.05], [1.61, 10.36, 14.05], [1.61, 6.71, 14.05], [0.0, 2.84, 14.98], [0.0, 1.02, 14.98], [0.0, 4.67, 14.98], [1.61, 0.0, 15.9], [1.61, 5.69, 15.9], [3.21, 8.53, 16.83], [3.21, 10.36, 16.83], [3.21, 6.71, 16.83], [1.61, 2.84, 17.76], [1.61, 1.02, 17.76], [1.61, 4.67, 17.76], [0.0, 0.0, 18.69], [0.0, 5.69, 18.69], [1.61, 8.53, 19.61], [1.61, 10.36, 19.61], [1.61, 6.71, 19.61], [0.0, 2.83, 20.55], [9.61, 1.0, 20.57], [0.02, 4.66, 20.55], [1.56, 11.36, 21.42], [1.64, 5.67, 21.44], [3.13, 8.5, 22.39], [3.19, 10.33, 22.41], [3.25, 6.68, 22.43], [1.68, 2.82, 23.21], [1.55, 1.01, 23.3], [1.71, 4.63, 23.31], [9.58, 0.07, 24.25], [0.05, 5.47, 24.19], [1.54, 8.34, 24.55], [1.48, 10.17, 24.87], [1.63, 6.52, 25.18], [4.82, 2.84, 6.79], [4.82, 1.02, 6.75], [4.81, 4.66, 6.76], [3.21, 0.2, 7.62], [3.2, 5.48, 7.62], [4.82, 8.53, 8.62], [4.82, 10.36, 8.48], [4.82, 6.71, 8.48], [3.21, 2.84, 9.49], [3.21, 1.02, 9.48], [3.21, 4.67, 9.49], [4.82, 11.32, 10.36], [4.82, 5.74, 10.36], [3.21, 8.53, 11.26], [3.21, 10.35, 11.29], [3.21, 6.72, 11.29], [4.82, 2.84, 12.2], [4.82, 1.02, 12.2], [4.82, 4.67, 12.2], [3.21, 0.0, 13.12], [3.21, 5.69, 13.12], [4.82, 8.53, 14.05], [4.82, 10.36, 14.05], [4.82, 6.71, 14.05], [3.21, 2.84, 14.98], [3.21, 1.02, 14.98], [3.21, 4.67, 14.98], [4.82, 0.0, 15.9], [4.82, 5.69, 15.9], [6.42, 8.53, 16.83], [6.42, 10.36, 16.83], [6.42, 6.71, 16.83], [4.82, 2.84, 17.76], [4.82, 1.02, 17.76], [4.82, 4.67, 17.76], [3.21, 0.0, 18.69], [3.21, 5.69, 18.69], [4.82, 8.53, 19.61], [4.82, 10.36, 19.61], [4.82, 6.71, 19.61], [3.2, 2.84, 20.56], [3.18, 1.0, 20.56], [3.25, 4.67, 20.55], [4.79, 0.01, 21.44], [4.85, 5.69, 21.43], [6.5, 8.63, 22.37], [6.37, 10.45, 22.52], [6.47, 6.8, 22.3], [4.8, 2.89, 23.3], [4.69, 1.07, 23.28], [4.95, 4.72, 23.36], [3.07, 11.34, 24.17], [3.35, 5.69, 24.24], [3.67, 8.18, 27.03], [4.69, 11.12, 25.52], [4.87, 6.92, 24.94], [8.03, 2.84, 6.79], [8.03, 1.02, 6.75], [8.02, 4.66, 6.76], [6.42, 0.2, 7.62], [6.42, 5.48, 7.62], [8.03, 8.53, 8.62], [8.03, 10.36, 8.48], [8.03, 6.71, 8.48], [6.42, 2.84, 9.49], [6.43, 1.02, 9.48], [6.42, 4.67, 9.49], [8.03, 11.32, 10.36], [8.03, 5.74, 10.36], [6.42, 8.53, 11.26], [6.43, 10.35, 11.29], [6.42, 6.72, 11.29], [8.03, 2.84, 12.2], [8.03, 1.02, 12.2], [8.03, 4.67, 12.2], [6.42, 0.0, 13.12], [6.42, 5.69, 13.12], [8.03, 8.53, 14.05], [8.03, 10.36, 14.05], [8.03, 6.71, 14.05], [6.42, 2.84, 14.98], [6.42, 1.02, 14.98], [6.42, 4.67, 14.98], [8.03, 0.0, 15.9], [8.03, 5.69, 15.9], [9.64, 8.53, 16.83], [9.64, 10.36, 16.83], [9.64, 6.71, 16.83], [8.03, 2.84, 17.76], [8.03, 1.02, 17.76], [8.03, 4.67, 17.76], [6.42, 0.0, 18.69], [6.42, 5.69, 18.69], [8.03, 8.53, 19.61], [8.03, 10.36, 19.61], [8.03, 6.71, 19.61], [6.44, 2.84, 20.56], [6.4, 1.01, 20.56], [6.45, 4.67, 20.55], [7.99, 11.37, 21.45], [8.07, 5.69, 21.41], [0.02, 8.51, 22.41], [9.58, 10.36, 22.43], [0.07, 6.66, 22.41], [7.95, 2.89, 23.25], [8.01, 1.08, 23.34], [8.0, 4.69, 23.3], [6.34, 0.27, 24.26], [6.52, 5.94, 24.14], [8.16, 8.67, 24.53], [7.85, 10.44, 25.09], [8.28, 6.86, 24.83], [6.19, 4.27, 37.83], [0.95, 1.25, 38.05], [6.65, 1.6, 37.75], [8.51, 0.35, 36.13], [4.36, 3.31, 36.06], [7.94, 3.03, 36.1], [6.2, 4.24, 34.23], [0.64, 1.32, 34.26], [6.71, 1.54, 34.21], [8.48, 0.35, 32.43], [4.37, 3.29, 32.43], [7.96, 3.03, 32.42], [6.2, 4.23, 30.62], [0.68, 1.32, 30.58], [6.74, 1.54, 30.63], [8.57, 0.32, 28.74], [4.33, 3.35, 28.82], [7.99, 3.02, 28.73], [6.17, 4.21, 27.12], [1.03, 1.34, 26.74], [6.79, 1.61, 27.07], [8.6, 7.12, 37.83], [3.35, 4.09, 38.05], [9.05, 4.44, 37.75], [1.28, 3.19, 36.13], [6.77, 6.16, 36.06], [0.72, 5.87, 36.1], [8.61, 7.08, 34.23], [3.05, 4.17, 34.26], [9.12, 4.39, 34.21], [1.25, 3.19, 32.43], [6.78, 6.13, 32.43], [0.73, 5.88, 32.42], [8.58, 7.07, 30.62], [3.02, 4.18, 30.61], [9.12, 4.39, 30.62], [1.29, 3.2, 28.74], [6.68, 6.13, 28.82], [0.61, 5.85, 28.63], [8.34, 7.08, 26.94], [3.31, 4.07, 26.8], [9.06, 4.37, 27.0], [1.38, 9.96, 37.83], [5.76, 6.94, 38.05], [1.83, 7.28, 37.75], [3.69, 6.04, 36.13], [9.18, 9.0, 36.06], [3.12, 8.72, 36.1], [1.38, 9.92, 34.23], [5.46, 7.01, 34.26], [1.89, 7.23, 34.21], [3.66, 6.03, 32.43], [9.19, 8.98, 32.43], [3.14, 8.72, 32.42], [1.32, 9.95, 30.64], [5.43, 7.03, 30.59], [1.85, 7.22, 30.6], [3.63, 6.04, 28.74], [9.19, 8.93, 28.79], [3.04, 8.72, 29.1], [1.37, 9.91, 27.01], [5.46, 6.78, 26.59], [1.64, 7.14, 26.82], [3.79, 1.43, 37.83], [8.17, 9.78, 38.05], [4.24, 10.13, 37.75], [6.1, 8.88, 36.13], [1.95, 0.47, 36.06], [5.53, 0.18, 36.1], [3.79, 1.39, 34.23], [7.87, 9.86, 34.26], [4.3, 10.08, 34.21], [6.07, 8.88, 32.43], [1.97, 0.44, 32.43], [5.55, 0.19, 32.42], [3.8, 1.4, 30.6], [7.87, 9.83, 30.57], [4.34, 10.09, 30.6], [6.11, 8.85, 28.65], [2.01, 0.47, 28.74], [5.61, 0.2, 28.74], [3.92, 1.49, 27.03], [8.05, 9.89, 26.78], [4.35, 10.27, 26.99]], "relaxed_positions_A": [[1.6, 2.84, 6.79], [1.61, 1.02, 6.75], [1.6, 4.66, 6.76], [9.64, 0.2, 7.62], [9.63, 5.48, 7.62], [1.61, 8.53, 8.62], [1.61, 10.36, 8.48], [1.61, 6.71, 8.48], [9.64, 2.84, 9.49], [0.0, 1.02, 9.48], [9.63, 4.67, 9.49], [1.61, 11.32, 10.36], [1.6, 5.74, 10.36], [0.0, 8.53, 11.26], [0.0, 10.35, 11.29], [9.64, 6.72, 11.29], [1.61, 2.84, 12.2], [1.61, 1.02, 12.2], [1.61, 4.67, 12.2], [0.0, 0.0, 13.12], [0.0, 5.69, 13.12], [1.61, 8.53, 14.05], [1.61, 10.36, 14.05], [1.61, 6.71, 14.05], [0.0, 2.84, 14.98], [0.0, 1.02, 14.98], [0.0, 4.67, 14.98], [1.61, 0.0, 15.9], [1.61, 5.69, 15.9], [3.21, 8.53, 16.83], [3.21, 10.36, 16.83], [3.21, 6.71, 16.83], [1.61, 2.84, 17.76], [1.61, 1.02, 17.76], [1.61, 4.67, 17.76], [0.0, 0.0, 18.69], [0.0, 5.69, 18.69], [1.61, 8.53, 19.61], [1.61, 10.36, 19.61], [1.61, 6.71, 19.61], [-0.01, 2.83, 20.54], [9.6, 1.01, 20.54], [0.03, 4.65, 20.52], [1.54, 11.36, 21.45], [1.65, 5.67, 21.47], [3.14, 8.5, 22.39], [3.18, 10.33, 22.39], [3.25, 6.68, 22.42], [1.66, 2.82, 23.24], [1.53, 1.01, 23.29], [1.73, 4.62, 23.29], [9.55, 0.06, 24.31], [0.05, 5.41, 24.24], [1.52, 8.34, 24.55], [1.47, 10.18, 24.8], [1.64, 6.5, 25.14], [4.82, 2.84, 6.79], [4.82, 1.02, 6.75], [4.81, 4.66, 6.76], [3.21, 0.2, 7.62], [3.2, 5.48, 7.62], [4.82, 8.53, 8.62], [4.82, 10.36, 8.48], [4.82, 6.71, 8.48], [3.21, 2.84, 9.49], [3.21, 1.02, 9.48], [3.21, 4.67, 9.49], [4.82, 11.32, 10.36], [4.82, 5.74, 10.36], [3.21, 8.53, 11.26], [3.21, 10.35, 11.29], [3.21, 6.72, 11.29], [4.82, 2.84, 12.2], [4.82, 1.02, 12.2], [4.82, 4.67, 12.2], [3.21, 0.0, 13.12], [3.21, 5.69, 13.12], [4.82, 8.53, 14.05], [4.82, 10.36, 14.05], [4.82, 6.71, 14.05], [3.21, 2.84, 14.98], [3.21, 1.02, 14.98], [3.21, 4.67, 14.98], [4.82, 0.0, 15.9], [4.82, 5.69, 15.9], [6.42, 8.53, 16.83], [6.42, 10.36, 16.83], [6.42, 6.71, 16.83], [4.82, 2.84, 17.76], [4.82, 1.02, 17.76], [4.82, 4.67, 17.76], [3.21, 0.0, 18.69], [3.21, 5.69, 18.69], [4.82, 8.53, 19.61], [4.82, 10.36, 19.61], [4.82, 6.71, 19.61], [3.21, 2.84, 20.55], [3.17, 1.01, 20.54], [3.26, 4.66, 20.53], [4.79, 0.02, 21.46], [4.86, 5.68, 21.45], [6.49, 8.64, 22.36], [6.35, 10.46, 22.5], [6.48, 6.81, 22.27], [4.81, 2.91, 23.25], [4.67, 1.09, 23.25], [4.97, 4.72, 23.34], [3.05, 11.32, 24.17], [3.37, 5.67, 24.28], [3.65, 8.19, 26.98], [4.67, 11.13, 25.48], [4.89, 6.92, 24.9], [8.03, 2.84, 6.79], [8.03, 1.02, 6.75], [8.02, 4.66, 6.76], [6.42, 0.2, 7.62], [6.42, 5.48, 7.62], [8.03, 8.53, 8.62], [8.03, 10.36, 8.48], [8.03, 6.71, 8.48], [6.42, 2.84, 9.49], [6.43, 1.02, 9.48], [6.42, 4.67, 9.49], [8.03, 11.32, 10.36], [8.03, 5.74, 10.36], [6.42, 8.53, 11.26], [6.43, 10.35, 11.29], [6.42, 6.72, 11.29], [8.03, 2.84, 12.2], [8.03, 1.02, 12.2], [8.03, 4.67, 12.2], [6.42, 0.0, 13.12], [6.42, 5.69, 13.12], [8.03, 8.53, 14.05], [8.03, 10.36, 14.05], [8.03, 6.71, 14.05], [6.42, 2.84, 14.98], [6.42, 1.02, 14.98], [6.42, 4.67, 14.98], [8.03, 0.0, 15.9], [8.03, 5.69, 15.9], [9.64, 8.53, 16.83], [9.64, 10.36, 16.83], [9.64, 6.71, 16.83], [8.03, 2.84, 17.76], [8.03, 1.02, 17.76], [8.03, 4.67, 17.76], [6.42, 0.0, 18.69], [6.42, 5.69, 18.69], [8.03, 8.53, 19.61], [8.03, 10.36, 19.61], [8.03, 6.71, 19.61], [6.43, 2.84, 20.55], [6.4, 1.02, 20.53], [6.45, 4.67, 20.53], [7.99, 11.36, 21.49], [8.09, 5.7, 21.44], [0.02, 8.5, 22.4], [9.57, 10.35, 22.41], [0.08, 6.65, 22.38], [7.99, 2.88, 23.2], [8.01, 1.09, 23.3], [8.0, 4.68, 23.26], [6.32, 0.34, 24.29], [6.55, 5.96, 24.15], [8.13, 8.64, 24.49], [7.77, 10.42, 24.99], [8.32, 6.84, 24.77], [6.19, 4.28, 37.82], [0.95, 1.26, 38.04], [6.65, 1.6, 37.74], [8.51, 0.36, 36.12], [4.36, 3.32, 36.05], [7.94, 3.04, 36.1], [6.2, 4.24, 34.22], [0.64, 1.33, 34.25], [6.71, 1.55, 34.21], [8.48, 0.35, 32.42], [4.37, 3.3, 32.42], [7.96, 3.04, 32.42], [6.19, 4.25, 30.58], [0.68, 1.34, 30.56], [6.75, 1.55, 30.56], [8.57, 0.33, 28.67], [4.32, 3.35, 28.79], [7.96, 3.0, 28.68], [6.15, 4.22, 27.09], [1.0, 1.37, 26.71], [6.76, 1.61, 27.0], [8.6, 7.13, 37.82], [3.35, 4.1, 38.04], [9.05, 4.45, 37.74], [1.28, 3.2, 36.12], [6.77, 6.17, 36.05], [0.72, 5.88, 36.1], [8.61, 7.09, 34.22], [3.05, 4.18, 34.25], [9.12, 4.4, 34.21], [1.25, 3.2, 32.42], [6.78, 6.14, 32.42], [0.73, 5.89, 32.42], [8.57, 7.09, 30.59], [3.04, 4.2, 30.58], [9.14, 4.4, 30.57], [1.29, 3.21, 28.7], [6.66, 6.16, 28.76], [0.61, 5.85, 28.64], [8.38, 7.09, 26.93], [3.27, 4.08, 26.8], [9.03, 4.37, 26.94], [1.38, 9.97, 37.82], [5.76, 6.95, 38.04], [1.83, 7.29, 37.74], [3.69, 6.05, 36.12], [9.18, 9.01, 36.05], [3.12, 8.73, 36.1], [1.38, 9.93, 34.22], [5.46, 7.02, 34.25], [1.89, 7.24, 34.21], [3.66, 6.04, 32.42], [9.19, 8.99, 32.42], [3.14, 8.73, 32.42], [1.32, 9.96, 30.61], [5.46, 7.03, 30.56], [1.84, 7.23, 30.56], [3.64, 6.06, 28.7], [9.13, 8.96, 28.76], [3.06, 8.73, 29.07], [1.33, 9.9, 26.97], [5.49, 6.83, 26.58], [1.64, 7.12, 26.79], [3.79, 1.44, 37.82], [8.17, 9.79, 38.04], [4.24, 10.14, 37.74], [6.1, 8.89, 36.12], [1.95, 0.48, 36.05], [5.53, 0.19, 36.1], [3.79, 1.4, 34.22], [7.87, 9.87, 34.25], [4.3, 10.09, 34.21], [6.07, 8.89, 32.42], [1.97, 0.45, 32.42], [5.55, 0.2, 32.42], [3.79, 1.41, 30.56], [7.89, 9.85, 30.56], [4.36, 10.12, 30.57], [6.11, 8.87, 28.61], [1.95, 0.47, 28.71], [5.59, 0.19, 28.69], [3.86, 1.48, 27.01], [8.12, 9.86, 26.69], [4.34, 10.28, 26.96]], "largest_force_eV_per_A": 0.026}, "notes_on_the_results": {"warnings": ["The joined cell has rearranged, moving an atom of Cu in CuScO₂ by 2.2 Å, and another search could end elsewhere.", "The crystals have begun to react or mix, and the values include that. These atoms have lost at least half of their shortest bonds to their own crystal, and are bonded to the other: 1 Cu of CuScO₂ (from O to Si) and 2 O of CuScO₂ (from Cu to Si)."]}, "run_times": ["structure search with the learned potential PET-MAD and D3 (252 atoms): 578 s on 16 vCPUs (AMD EPYC).", "r²SCAN+rVV10 potentials and edges of a bulk crystal in our DFT code (8 atoms): 4 s on 16 vCPUs (AMD EPYC).", "HSE06 band edges of a bulk crystal in our DFT code (8 atoms): 6 s on 16 vCPUs (AMD EPYC).", "r²SCAN+rVV10 relaxation of a slab in our DFT code, 3 runs (84 to 252 atoms): 65 to 1,650 s each on 16 vCPUs (AMD EPYC).", "r²SCAN+rVV10 single point of a slab in our DFT code (252 atoms): 527 s on 60 vCPUs (AMD EPYC).", "r²SCAN+rVV10 single point of a slab in our DFT code, 2 runs (84 to 168 atoms): 34 to 264 s each on 16 vCPUs (AMD EPYC)."]}